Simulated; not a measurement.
{"formula": "Y7Co4InGe12", "space_group": "P4/m", "property": "orbital make-up of the electronic states", "method": {"name": "r²SCAN, with Löwdin's projections of the states", "program": "our DFT code", "known_error": "In our tests on 61 crystals, our DFT code and VASP agreed within 0.05 eV on a centre and 1 point on a share nine times in ten, but another choice of orbitals often changes a share by 10 to 60% of itself, and typically moves a centre by 0.1 eV, or by 0.3 for an early metal's d and 0.7 for a metal's p."}, "notes": ["Our DFT code projects the states on free atoms' orbitals, made orthogonal by Löwdin's method, and our own script averages over energy, so counts and shares are approximate.", "A shell's centre is the mean energy of the middle 80% of its filled states, over all its element's atoms, and its marks are the means around their 10% and 90% points. Its count includes its share of the bonds, so a formally empty shell has one too.", "Energies are from the Fermi level, and states are counted down to −12 eV, or −17 for Y 4d, In 5s, In 5p, Ge 4s and Ge 4p. A shell may have gaps between its marks, so its centre is a mean and needn't be a level. Weight in a distant band can pull a mark far out, and the centre too.", "Densities of states are of both spins, and are converged to about 5%, except beside narrow peaks and in dips. Those at the Fermi level are averaged over about 0.1 eV, so beside a steep edge they take in its tail.", "The rest of the states lies in shells that aren't named, such as most elements' outer s, or in no orbital, as between the atoms. Most metals' empty p shells aren't projected on, so their neighbours' counts and shares take in part of that weight.", "The d shell of Y is wide enough to take in part of the neighbours' states, so its weight in the filled states and at the Fermi level can be too high.", "These states are calculated without spin–orbit coupling, which would split In 5p."], "structure": {"cell": {"a": 10.344, "c": 4.179}, "sites": [["Y", "1a", 0, 0, 0], ["Y", "2f", 0, 0.5, 0.5], ["Y", "4k", 0.3211, 0.3259, 0.5], ["Co", "4j", 0.1171, 0.7231, 0], ["In", "1c", 0.5, 0.5, 0], ["Ge", "4j", 0.1123, 0.2864, 0], ["Ge", "4j", 0.2122, 0.5153, 0], ["Ge", "4k", 0.0644, 0.8032, 0.5]], "relaxed_in": "r²SCAN", "starting_structure": "a guess, made by putting other elements into another crystal's structure, and relaxing or resizing it with learned potentials"}, "values": {"filled_shells": {"Y 4d": {"electrons_per_atom": 2.2, "centre_eV": -2.74, "lower_mark_eV": -8.4, "upper_mark_eV": -0.4}, "Co 3d": {"electrons_per_atom": 8.0, "centre_eV": -1.74, "lower_mark_eV": -3.4, "upper_mark_eV": -0.5}, "In 5s": {"electrons_per_atom": 1.1, "centre_eV": -6.12, "lower_mark_eV": -9.1, "upper_mark_eV": -3.0}, "In 5p": {"electrons_per_atom": 2.1, "centre_eV": -2.95, "lower_mark_eV": -8.3, "upper_mark_eV": -0.9}, "Ge 4s": {"electrons_per_atom": 1.4, "centre_eV": -8.82, "lower_mark_eV": -10.9, "upper_mark_eV": -4.6}, "Ge 4p": {"electrons_per_atom": 2.8, "centre_eV": -3.16, "lower_mark_eV": -6.9, "upper_mark_eV": -1.0}}, "states_at_the_fermi_level_per_eV_per_atom": 0.43, "mean_states_per_eV_per_atom_in_ranges_from_the_fermi_level": {"−1.5 to 0 eV": 0.68, "−0.3 to 0 eV": 0.51, "0 to 0.3 eV": 0.34, "0 to 1.5 eV": 0.38}, "shares_at_the_fermi_level_percent": {"Co 3d": 35, "Y 4d": 31, "Ge 4p": 25, "Ge 4s": 4, "In 5p": 1, "the rest": 4}, "states_at_the_fermi_level_per_eV_per_atom_of_its_element": {"Y 4d": 0.45, "Co 3d": 0.89, "In 5s": 0.016, "In 5p": 0.12, "Ge 4s": 0.032, "Ge 4p": 0.21}}, "ground_state": {"method": "r²SCAN", "program": "our DFT code", "energy_above_hull_meV_per_atom": 0, "magnetic_order": "none"}, "notes_on_the_results": {"notes": ["Within 1.5 eV of the Fermi level the density of states, per eV and atom and averaged over about 0.1 eV, is highest (0.92) at the lower end of that range. Within 1.5 eV of the Fermi level it is lowest (0.22) at +0.40 eV."]}, "run_times": {"this_property": ["Our DFT code, r²SCAN single point with density of states (24 atoms, 144 k-points, 784-point k-mesh for the density of states): 77 s on 16 vCPUs (AMD EPYC)."]}}